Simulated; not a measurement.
{"formula": "ZnSbF7", "space_group": "Imma", "property": "Bader charges", "method": {"name": "r²SCAN, with Bader's analysis of the density", "program": "our DFT code", "known_error": "In our tests on over 100 crystals, our DFT code's and VASP's mean charges of an element differed by 0.01 e in the median, and by about 0.3 e at most, in perchlorates, where our DFT code's match a calculation with all the electrons."}, "notes": ["Sites are numbered by element in the order of the structure's list, and are given only where an element's atoms differ by 0.05 e or more.", "A Bader charge is not an oxidation state: in a salt it's usually smaller, and in an alloy it also counts how the atoms share the space.", "Our own script averages the atoms' charges, and gives any maximum of the density on a bond between two like atoms of a non-metal or metalloid to those atoms.", "The values leave out spin–orbit coupling.", "The remaining notes are on the crystal's structure and ground state.", "The gap of a halide in r²SCAN is typically 25 to 35% too narrow, by our tests."], "structure": {"cell": {"a": 7.205, "b": 11.251, "c": 7.011}, "sites": [["Zn", "4c", 0.25, 0.25, 0.25], ["Sb", "4a", 0, 0, 0], ["F", "4e", 0, 0.25, 0.3286], ["F", "8h", 0, 0.0364, 0.7412], ["F", "16j", 0.1875, 0.118, 0.0432]], "relaxed_in": "r²SCAN", "starting_structure": "a guess, made by putting other elements into another crystal's structure, and relaxing or resizing it with learned potentials"}, "values": {"mean_charges_e": {"Zn": 1.56, "Sb": 3.4, "F": -0.71}, "charges_of_unlike_sites_e": {"F1": -0.74, "F2": -0.68, "F3": -0.72}, "mean_basin_volumes_Å3": {"Zn": 8.8, "Sb": 8.2, "F": 15.7}}, "ground_state": {"method": "r²SCAN", "program": "our DFT code", "energy_above_hull_meV_per_atom": 3, "magnetic_order": "none"}, "notes_on_the_results": {"notes": ["The basins leave out 11% of the cell, where the density is under 0.001 electrons per bohr³."]}, "run_times": {"this_property": ["Our DFT code, r²SCAN single point with Bader charges (18 atoms, 144 k-points): 26 s on 4 vCPUs (AMD EPYC)."]}}